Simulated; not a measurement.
{"reaction": "SiF4 + (CH3)2NNH2 → SiF3NHN(CH3)2 + HF", "what": "Protolysis in the gas: the CH3N(CH3)NH of (CH3)2NNH2 takes the place of F on Si, and that leaves with its H.", "about": "One reaction of two uncharged molecules in the gas. The first is a precursor for atomic layer or chemical vapour deposition, a fragment of one or the product of its earlier exchanges, and the other a co-reactant, etchant, by-product or radical that it may meet. Such reactions run where doses overlap, and are only analogues of those on a surface. The reaction was listed by rule, so the same pair may react faster in another way, and its molecules may never have been made. Each is taken as a monomer, though some, such as BH3 and many of Al's, dimerise. Formulas show which atoms are joined, and no multiple bonds.", "method": {"program": "PySCF 2.15.1, in Gaussian basis sets with density fitting. Elements beyond Kr have scalar-relativistic core potentials, and lighter ones no relativity.", "search": "The learned potential OrbMol-v2 searched each molecule's shapes, conformers and spins. It sought the path from random guesses with the bonds half made, and by drawing the free molecules together, and followed each saddle down on both sides. Isomers of one complex are taken to interconvert freely.", "structures": "The lowest few forms of each molecule and the lowest path's saddles were relaxed in ωB97X-D3(BJ), in def2-TZVP with def2-SVP on C and H. So were that path's intermediates, and the reactants' complex and the deepest one where the potential binds them by over 34 kJ/mol, in one whole spin. That functional also gave the harmonic vibrations (by finite differences), the dipoles, the Mayer bond orders and the Hirshfeld charges, whose free atoms are spherical, spin-restricted Hartree–Fock ones.", "energies": "Single points on those structures in def2-TZVPD, with no counterpoise correction. ωB97M-V is the main method, and each molecule has the spin that is lowest in it. Open shells are unrestricted, and so is a singlet saddle, pair's complex or molecule with a partly filled d shell, where ωB97X-D3(BJ) finds that lower. Those states were tested for stability only in that functional, from which the others start. The d⁰ molecules of Cr, Ru and Os were tested too, unless a doubt says otherwise, but are taken as open shells only where all four functionals prefer that by 8 kJ/mol or more, since exact exchange favours it. Other singlet molecules are restricted and untested. r²SCAN has no exact exchange, and usually puts barriers too low. Spin–orbit coupling is left out, but for the levels of free O, OH and halogen atoms, which are from separate first-order PBE0 runs in our DFT code.", "CCSD(T)": "On restricted Hartree–Fock orbitals with a frozen core, in def2-TZVPP, plus MP2's change on going to def2-QZVPP. It isn't extrapolated to a complete basis. Transition metals' outer s and p shells, and the d shells of Ga to Br and In to I, are correlated in these valence bases with no counterpoise correction, which overbinds their saddles and complexes (by up to 26 kJ/mol, or 39%, in a few tests in MP2).", "thermal_terms": "Ideal gases at 1 bar, of rigid rotors with unscaled harmonic vibrations, each in one conformer. The entropy of modes under about 100 cm⁻¹ is damped by Grimme's formula. All the methods share these terms.", "rates": "Transition-state theory from the free reactants over each saddle, with Eckart's tunnelling. That is in series with their meeting, as hard spheres 5 Å across, and with the products' parting, by detailed balance with such a meeting (or for a single product, with its falling apart at kT/h). They're forward rates, in the limit of high pressure, with any complex in a steady state. An error of 10 kJ/mol changes one eightfold at 300 °C. The shared entropies' error can be tenfold too, and isn't in the spread."}, "known_errors": ["Against measurements on small molecules, ωB97M-V missed three of our five marks. Its reaction enthalpies are off by 7 kJ/mol on average (8%) in 27 cases with no transition metal, which passed, and by 20 (24%) in 14 with one, which missed. Its 16 rates of abstraction are off threefold on average, which passed. Its 12 other rates are off twentyfold, and their changes between like cases by 106%, which missed. The worst are its only two of transition metals: Ti(NMe2)4 with NH3 is ten million times too slow, for no known reason, and Fe(CO)4 with H2, which changes spin, 20,000 times too fast. Its 20 activation energies are off by 7 kJ/mol (42%), which missed. In that order CCSD(T), which lacks that Ti case, is off by 6%, 16%, elevenfold, eightfold and 21%. Four more cases have no calculated rate. Nearly all the rates are of silanes and germanes, and none is of Mo, W, Ru, Rh or Ir, nor of an exchange between centres, a silylation, an addition to an oxo or a transfer of O.", "In 47 random cases with a rate, most of them small, a separate search from other random starts gave one over ten times higher in 1 (2%), by 300,000 times, and over ten times lower in 2.", "DFT refines only the potential's lowest saddle for a stage, unless that fails. "], "molecules": {"SiF4": {"spin": "singlet", "reacting_bonds": ["Si–F 1.57 Å, order 1.20"], "charges_e": ["Si +0.69"], "dipole_D": 0.0, "symmetry_number": 12}, "(CH3)2NNH2": {"spin": "singlet", "reacting_bonds": ["H–N 1.01 Å, order 0.99"], "dipole_D": 1.7, "symmetry_number": 1}, "SiF3NHN(CH3)2": {"spin": "singlet", "reacting_bonds": ["Si–N 1.67 Å, order 1.21; summed over that group's 2 donor atoms, 1.27"], "charges_e": ["Si +0.60"], "dipole_D": 3.74, "symmetry_number": 1}, "HF": {"spin": "singlet", "reacting_bonds": ["H–F 0.93 Å, order 0.97"], "dipole_D": 1.9, "symmetry_number": 1}}, "reaction_enthalpy_at_298_K_kJ_mol": {"ωB97M-V": 62.9, "PW6B95-D3(BJ)": 64.6, "PBE0-D3(BJ)": 59.7, "r²SCAN-D4": 68.9, "CCSD(T)": 67.8, "range": "9.2 kJ/mol, 14% of their mean size", "signs": "agree"}, "of_which_zero_point_kJ_mol": -9.9, "reaction_entropy_at_298_K_J_mol_K": -10.4, "ωB97M-V_reaction_free_energy_at_1_bar_kJ_mol": {"100 °C": 67.5, "200 °C": 69.3, "300 °C": 71.0, "400 °C": 72.7}, "paths": [{"whole_spin": "singlet", "tries": 160, "path": "The lowest found. A lower one may exist.", "stages": [{"saddle_between": "the reactants' complex and the products' complex, by descents on the potential, whose saddle is like this one", "imaginary_mode_cm-1": "693i", "enthalpy_over_the_free_reactants_at_298_K_kJ_mol": {"ωB97M-V": 98.4, "PW6B95-D3(BJ)": 102.8, "PBE0-D3(BJ)": 92.2, "r²SCAN-D4": 91.1, "CCSD(T)": 113.9, "range": "22.8 kJ/mol, 23% of their mean size", "signs": "agree"}, "of_which_zero_point_kJ_mol": -5.7, "entropy_at_298_K_J_mol_K": -162.4, "parting": ["Si–F 2.12 Å, order 0.43", "H–N 1.28 Å, order 0.45"], "forming": ["Si–N 1.81 Å, order 0.90; summed over that group's 2 donor atoms, 0.94", "H–F 1.15 Å, order 0.50"], "charge_on_the_first_reactants_atoms_e": -0.24, "structure_Å": "F 0.00 0.00 0.00; Si -0.65 -0.86 -1.15; F -2.15 0.63 -1.15; F 0.52 -1.93 -1.41; F -1.85 -1.82 -0.81; C -1.87 -0.06 -4.77; H -2.76 0.33 -4.25; H -2.21 -0.72 -5.57; H -1.30 0.79 -5.21; N -1.06 -0.84 -3.83; C 0.11 -1.43 -4.47; H 0.78 -0.65 -4.91; H 0.67 -2.03 -3.75; H -0.23 -2.09 -5.29; N -0.67 0.00 -2.74; H -1.62 0.62 -2.16; H 0.15 0.58 -2.96"}], "lowest_complexes_found": [{"what": "the reactants' complex", "enthalpy_over_the_free_reactants_at_298_K_kJ_mol": {"ωB97M-V": -53.6, "PW6B95-D3(BJ)": -50.5, "PBE0-D3(BJ)": -47.5, "r²SCAN-D4": -54.7, "range": "7.2 kJ/mol, 14% of their mean size", "signs": "agree"}, "entropy_at_298_K_J_mol_K": -175.5, "parting": ["Si–F 1.61 Å, order 1.04", "H–N 1.02 Å, order 0.98"], "forming": ["Si–N 2.07 Å, order 0.62; summed over that group's 2 donor atoms, 0.65", "H–F 2.31 Å, order 0.00"], "charge_on_the_first_reactants_atoms_e": -0.3}]}], "rates": {"°C": [100, 200, 300, 400], "log10_rate_constant_cm3_per_molecule_and_s": {"ωB97M-V": [-28.6, -25.7, -23.7, -22.3], "PW6B95-D3(BJ)": [-29.2, -26.1, -24.1, -22.6], "PBE0-D3(BJ)": [-27.8, -25.0, -23.1, -21.8], "r²SCAN-D4": [-27.6, -24.8, -23.0, -21.7], "CCSD(T)": [-30.8, -27.4, -25.1, -23.5], "range": [3.2, 2.6, 2.1, 1.8]}, "ωB97M-V_log10_chance_per_collision": [-19.2, -16.3, -14.3, -13.0], "ωB97M-V_limited_at_300_°C_by": "a saddle", "ωB97M-V_tunnelling_factor_at_the_highest_saddle": [1.4, 1.2, 1.1, 1.1]}, "run_times": ["search over shapes, conformers and spins, with the learned potential OrbMol-v2, 4 runs (2 to 15 atoms): 12 to 27 s each on 4 vCPUs (AMD EPYC, Intel Xeon).", "ωB97X-D3(BJ) relaxations and vibrations, and single points in four functionals, in PySCF, 2 runs (5 to 15 atoms): 58 to 876 s each on 8 vCPUs (AMD EPYC).", "ωB97X-D3(BJ) relaxations and vibrations, and single points in four functionals, in PySCF, 2 runs (2 to 12 atoms): 10 to 291 s each on 4 vCPUs (AMD EPYC).", "search for a reaction's path, with the learned potential OrbMol-v2, 2 runs (17 atoms): 467 to 493 s each on 16 vCPUs (AMD EPYC).", "ωB97X-D3(BJ) saddle search and vibrations, and single points in four functionals, in PySCF (17 atoms): 1,284 s on 8 vCPUs (Intel Xeon).", "ωB97X-D3(BJ) relaxation of a complex, its vibrations, and single points in four functionals, in PySCF (17 atoms): 965 s on 8 vCPUs (AMD EPYC).", "CCSD(T) in a triple-zeta basis, and MP2 in that and a quadruple-zeta one, in PySCF (17 atoms): 3,455 s on 32 vCPUs (AMD EPYC).", "CCSD(T) in a triple-zeta basis, and MP2 in that and a quadruple-zeta one, in PySCF, 2 runs (5 to 12 atoms): 86 to 357 s each on 8 vCPUs (AMD EPYC).", "CCSD(T) in a triple-zeta basis, and MP2 in that and a quadruple-zeta one, in PySCF (15 atoms): 1,892 s on 16 vCPUs (AMD EPYC).", "CCSD(T) in a triple-zeta basis, and MP2 in that and a quadruple-zeta one, in PySCF (2 atoms): 4 s on 4 vCPUs (AMD EPYC)."]}